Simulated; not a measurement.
{"formula": "Sr3Lu2O6", "space_group": "I4/mmm", "property": "band gap", "method": {"name": "HSE06, without phonons or spin–orbit coupling, but for the values that name the coupling", "program": "dft"}, "notes": ["The change that spin–orbit coupling makes to the gap is from HSE06 made self-consistent with it.", "Coordinates of k are in the reciprocal axes of the conventional cell."], "structure": {"cell": {"a": 4.215, "c": 20.238}, "sites": [["Sr", "2a", 0, 0, 0], ["Sr", "4e", 0, 0, 0.1819], ["Lu", "4e", 0, 0, 0.3996], ["O", "4e", 0, 0, 0.2982], ["O", "8g", 0, 0.5, 0.0806]], "relaxed_in": "r²SCAN", "starting_structure": "a guess, made by putting other elements into a structure that a learned potential had relaxed, and scaling its cell"}, "values": {"band_gap_eV": 4.23, "gap_type": "indirect", "valence_top_at": "zone-boundary point k = (0.5, 0.5, 0)", "conduction_bottom_at": "Γ", "least_direct_gap_eV": 4.35, "least_direct_gap_at": "Γ", "band_gap_with_spin_orbit_eV": 4.23, "valence_top_with_spin_orbit_at": "zone-boundary point k = (0, 0, 1)", "least_direct_gap_with_spin_orbit_eV": 4.26}, "ground_state": {"method": "r²SCAN", "program": "dft", "energy_above_hull_meV_per_atom": 125, "band_gap_eV": 3.13, "magnetic_order": "none"}, "notes_on_the_results": {"on_the_method": {"known_error": "In our tests on crystals other than halides to which it gave 4 to 6 eV, HSE06 missed 14 measured band gaps by 0.4 eV on average, nearly always too narrow, and 28 edges of absorption by as much, either way."}}, "run_times": {"this_property": ["HSE06 single point with band energies (11 atoms, 25 k-points, bands at 3 k-points): 6 s on 16 vCPUs (AMD EPYC).", "r²SCAN+SOC single point with band energies (11 atoms, 49 k-points, with a search for the band edges over many further k-points): 11 s on 16 vCPUs (AMD EPYC).", "HSE06+SOC single point with band energies (11 atoms, 25 k-points, bands at 2 k-points): 79 s on 16 vCPUs (AMD EPYC).", "Together these used 26 vCPU-minutes."]}}